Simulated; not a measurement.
{"series": "The coherent twin boundary on (1 1 1) in L1₂ Cu3Au, by normal strain", "what_changes": "the normal strain", "about": "These values are gathered from the members' own records, and the series may have further members that aren't given here. A pair of members is compared in the methods that have both. The methods disagree on it if two put it in opposite orders, each by more than any stated margin, and it's otherwise too close to tell if one is within that margin. Signs are counted likewise. A percentage is null where the mean size is within the margin. Agreement between methods doesn't show that they're right.", "quantities": [{"quantity": "the fault's energy, in mJ/m²", "methods_and_checks": [{"for": ["−3% of normal strain", "+3% of normal strain"], "about": "r²SCAN relaxed a member in our DFT code, with plane waves and PAW, and any other functional is a single point on that structure, scaled to its own volume but for HSE06 and TASK. The strain lies along the normal, with the plane's lattice held, and the crystal free to shear. Every functional's energy is at r²SCAN's constant normal stress, and counts the work done against that, which is most of the strain's effect, so their agreement on it says little. Boundaries of this sort haven't been checked against measurements. The effect of strain or of carriers hasn't been checked against measurements."}, {"for": ["none"], "about": "r²SCAN relaxed a member in our DFT code, with plane waves and PAW, and any other functional is a single point on that structure, scaled to its own volume but for HSE06 and TASK. Boundaries of this sort haven't been checked against measurements."}], "members": [{"member": "−3% of normal strain", "r2SCAN": 37.8, "PBEsol": 45.3, "RPBE": 35.5, "LDA": 47.8, "r2SCAN in VASP": 37.6}, {"member": "none", "r2SCAN": 30.1, "PBEsol": 36.0, "RPBE": 25.9, "LDA": 39.5}, {"member": "+3% of normal strain", "r2SCAN": 20.5, "PBEsol": 25.5, "RPBE": 11.6, "LDA": 30.4, "r2SCAN in VASP": 16.1}], "agreement": {"margin": 2.0, "all methods": {"on_each_member's_sign": {"agree": 3, "disagree": 0}, "on_each_pair's_order": {"agree": 3, "disagree": 0}}, "PBEsol against r2SCAN": {"on_each_member's_sign": {"agree": 3, "disagree": 0}, "on_each_pair's_order": {"agree": 3, "disagree": 0}, "mean_difference": 6.13, "mean_absolute_difference_as_percent_of_the_mean_size": 20.8, "mean_absolute_difference_in_changes_between_members_as_percent_of_their_mean_size": 14.5}, "RPBE against r2SCAN": {"on_each_member's_sign": {"agree": 3, "disagree": 0}, "on_each_pair's_order": {"agree": 3, "disagree": 0}, "mean_difference": -5.13, "mean_absolute_difference_as_percent_of_the_mean_size": 17.4, "mean_absolute_difference_in_changes_between_members_as_percent_of_their_mean_size": 38.2}, "LDA against r2SCAN": {"on_each_member's_sign": {"agree": 3, "disagree": 0}, "on_each_pair's_order": {"agree": 3, "disagree": 0}, "mean_difference": 9.77, "mean_absolute_difference_as_percent_of_the_mean_size": 33.1, "mean_absolute_difference_in_changes_between_members_as_percent_of_their_mean_size": 3.5}, "r2SCAN in VASP against r2SCAN": {"on_each_member's_sign": {"agree": 2, "disagree": 0}, "on_each_pair's_order": {"agree": 1, "disagree": 0}, "mean_difference": -2.3, "mean_absolute_difference_as_percent_of_the_mean_size": 7.9, "mean_absolute_difference_in_changes_between_members_as_percent_of_their_mean_size": 24.3}}}]}